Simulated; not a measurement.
{"material": "Fm-3m Mg₂Ge(111) on Pmn2₁ Ag₃PSe₄(010)", "family": "junctions of semiconductors and insulators", "design": {"substrate": "Ag3PSe4", "film": "Mg2Ge", "fit": 1}, "method": "One abrupt interface between two stoichiometric slabs in vacuum, at 0 K, with the film strained to the substrate. Indices are on the axes of each space group's standard setting. Each crystal was relaxed beforehand in r²SCAN+rVV10 in VASP. The learned potential PET-MAD ranked its faces and endings, and with D3 chose the arrangement, and but for magnetic metals and some other magnets set the film's thinning and inner displacements and each slab's far face, which DFT holds as they are. r²SCAN+rVV10 in our DFT code (PAW, 480 eV, dipole correction) relaxed up to 6 Å on each side of the interface, and the same atoms of each slab alone, for up to three pairs of endings. The values are those of the pair with the highest work of separation less the cost of its two cuts, which is the potential's less what the bare slabs gain in DFT. Band edges are those of the unstrained bulk crystals in HSE06, plus any spin–orbit shift from r²SCAN in VASP, lined up by the atoms' potentials in each slab's middle, and followed to the interface along any field there.", "check_against_measurements": {"summary": "The valence offsets were compared with published measurements on 103 pairs, whatever face was measured, and the conduction offsets on 40, many of them derived from measured gaps. They were 0.91 and 0.93 eV off (root mean square). Half of the valence offsets were within 0.38 eV, but 19 missed by over 1 eV, and the worst by 3.9 eV. Sorted afterwards, those with a face that is said to be made neutral by a partly filled plane, or with a warning of a field, did no better than predicting no change, and those with a gap of over 6 eV were about 1.2 eV off. The work and the dipole are unchecked. About a fifth of the library was added after this comparison: most of its magnets, ordered alloys and semimetals, every crystal of over 24 atoms, and those with Pr, Nd or a noble gas.", "properties": {"valence offset": {"bar": "missed, with a mean error in a change of 0.92 eV, against a bar of 0.35 and 1.76 for predicting no change", "least_change_taken_as_resolved": "0.95 eV"}, "conduction offset": {"bar": "missed, with a mean error in a change of 0.70 eV, against a bar of 0.35 and 1.42 for predicting no change", "least_change_taken_as_resolved": "0.95 eV"}}}, "known_limit": "Our DFT code often warns that a k-mesh, which is shifted off Γ, lacks the crystal's symmetry. For 107 bulk crystals with that warning, the HSE06 gaps were within 0.1 eV of VASP's. Its effect on the slabs is untested.", "warnings": ["Nothing tests how far the two crystals would react in time, or whether this interface could be grown. Other faces, endings or oxygen contents can give very different values."], "caution": "Some of these results are doubtful; see the notes after them.", "substrate": {"formula": "Ag3PSe4", "space_group": "Pmn2_1", "lattice_lengths_A": [7.972, 7.166, 6.817], "face": "(010)", "cells_in_the_ending": 1, "outer_planes_before_relaxing": "Se₂, Ag₂ at 0.3 Å, PSe at 1.1 Å, Ag at 1.4 Å", "on_the_relaxed_bare_face": "each element's outermost atom lies at a depth of 0.0 Å for Se, 1.1 Å for Ag and 1.2 Å for P", "hse06_gap_eV": 1.33, "r2scan_rvv10_gap_without_spin_orbit_coupling_eV": 0.7, "spin_orbit_coupling_included": true, "bare_ionisation_energy_eV": 5.78, "bare_electron_affinity_eV": 4.45}, "film": {"formula": "Mg2Ge", "space_group": "Fm-3m", "lattice_lengths_A": [6.343, 6.343, 6.343], "face": "(111)", "cells_in_the_ending": 1, "outer_planes_before_relaxing": "Mg, Ge at 0.9 Å, Mg at 1.8 Å", "on_the_relaxed_bare_face": "each element's outermost atom lies at a depth of 0.0 Å for Mg and 0.7 Å for Ge", "note": "The lattice lengths are the unstrained crystal's, and the bare levels the strained film's.", "hse06_gap_eV": 0.42, "r2scan_rvv10_gap_without_spin_orbit_coupling_eV": 0.39, "spin_orbit_coupling_included": true, "bare_ionisation_energy_eV": 3.47, "bare_electron_affinity_eV": 3.05}, "fit": "6 cells of Mg₂Ge(111) on 2 of Ag₃PSe₄(010), with [1-21] along [100], in 108.7 Å² and 254 atoms; the film is strained by +2.6% and +1.3% in the plane and −0.8% along its normal", "values": {"valence_offset_eV": 0.84, "conduction_offset_eV": -0.06, "work_of_separation_J_per_m2": 0.74, "shortest_distance_across_A": 2.49, "interface_dipole_eV": -1.47, "alignment": "between types I and II, as the two conduction edges are nearly level"}, "standard_errors": {}, "definitions": {"valence_offset_eV": "The film's valence edge less the substrate's.", "conduction_offset_eV": "The film's conduction edge less the substrate's.", "work_of_separation_J_per_m2": "The energy to part the interface into two relaxed slabs, with the film still strained.", "shortest_distance_across_A": "The shortest distance between an atom of the substrate and one of the film.", "interface_dipole_eV": "How far joining raises the film's levels against the substrate's, from where a common vacuum level puts them."}, "search": ["the learned potential PET-MAD, with D3's dispersion, relaxed 32 placings, and has a work of separation of 0.81 J/m² for this one", "Ag₃PSe₄ ends, before relaxing and in one cell of its face, in Se₂, Ag₂ at 0.3 Å, PSe at 1.1 Å, Ag at 1.4 Å", "Mg₂Ge ends, before relaxing and in one cell of its face, in Mg, Ge at 0.9 Å, Mg at 1.8 Å"], "other_endings": [], "bonding": "shortest distance across 2.49 Å (Ge–Se, the film's atom first); contacts within 1.17 times their covalent radii and 0.7 Å of both atoms' shortest: Ge–Se 0.9 per nm² at 2.49 Å, Mg–Se 7.4 per nm² at 2.55–2.90 Å, Ge–Ag 3.7 per nm² at 2.60–2.67 Å, Mg–Ag 9.2 per nm² at 2.82–3.24 Å", "structure": {"cell_A": [[0.0, 7.972, 0.0], [-13.635, 0.0, 0.0], [0.0, 0.0, 67.2]], "symbols": "Se Se Ag Ag Se P Ag Se Se Ag P Se Ag Ag Se Se Se Se Ag Ag Se P Ag Se Se Ag P Se Ag Ag Se Se Se Se Ag Ag Se P Ag Se Se Ag P Se Ag Ag Se Se Se Se Ag Ag Se P Ag Se Se Ag P Se Ag Ag Se Se Se Se Ag Ag Se P Ag Se Se Ag P Se Ag Ag Se Se Se Se Ag Ag Se P Ag Se Se Ag P Se Ag Ag Se Se Se Se Ag Ag Se P Ag Se Se Ag P Se Ag Ag Se Se Se Se Ag Ag Se P Ag Se Se Ag P Se Ag Ag Se Se Mg Ge Mg Mg Ge Mg Mg Ge Mg Mg Ge Mg Mg Ge Mg Mg Ge Mg Mg Ge Mg Mg Ge Mg Mg Ge Mg Mg Ge Mg Mg Ge Mg Mg Ge Mg Mg Ge Mg Mg Ge Mg Mg Ge Mg Mg Ge Mg Mg Ge Mg Mg Ge Mg Mg Ge Mg Mg Ge Mg Mg Ge Mg Mg Ge Mg Mg Ge Mg Mg Ge Mg Mg Ge Mg Mg Ge Mg Mg Ge Mg Mg Ge Mg Mg Ge Mg Mg Ge Mg Mg Ge Mg Mg Ge Mg Mg Ge Mg Mg Ge Mg Mg Ge Mg Mg Ge Mg Mg Ge Mg Mg Ge Mg Mg Ge Mg Mg Ge Mg Mg Ge Mg Mg Ge Mg", "substrate_atoms": 128, "positions_from_the_learned_potential_A": [[-2.99, 1.78, 7.66], [-2.99, 6.2, 7.65], [-0.74, 2.12, 8.8], [-0.74, 5.84, 8.79], [-5.91, 7.96, 8.64], [-3.68, 0.0, 8.8], [-3.15, 3.99, 9.16], [-6.02, 3.98, 9.69], [-2.76, 0.0, 10.86], [-0.02, 7.97, 11.13], [-0.2, 3.99, 11.67], [-2.43, 3.98, 11.69], [-3.81, 1.81, 12.42], [-3.81, 6.17, 12.42], [-6.35, 2.17, 12.75], [-6.35, 5.8, 12.75], [-2.94, 1.82, 14.96], [-2.94, 6.16, 14.96], [-0.4, 2.18, 15.29], [-0.4, 5.79, 15.29], [-5.84, 0.0, 16.04], [-3.62, 0.0, 16.08], [-3.41, 3.99, 16.4], [-6.1, 3.99, 16.78], [-2.69, 0.0, 18.1], [-0.0, 0.0, 18.47], [-0.21, 3.99, 18.8], [-2.43, 3.99, 18.84], [-3.81, 1.81, 19.59], [-3.81, 6.17, 19.59], [-6.35, 2.17, 19.92], [-6.35, 5.8, 19.92], [-2.94, 1.82, 22.12], [-2.94, 6.16, 22.12], [-0.4, 2.18, 22.45], [-0.4, 5.79, 22.45], [-5.84, 0.0, 23.2], [-3.62, 0.0, 23.24], [-3.41, 3.99, 23.57], [-6.1, 3.99, 23.94], [-2.69, 0.0, 25.26], [-0.0, 0.0, 25.64], [-0.21, 3.99, 25.96], [-2.43, 3.99, 26.01], [-3.81, 1.81, 26.75], [-3.81, 6.17, 26.75], [-6.35, 2.17, 27.08], [-6.35, 5.8, 27.08], [-2.94, 1.82, 29.29], [-2.94, 6.16, 29.29], [-0.4, 2.18, 29.62], [-0.4, 5.79, 29.62], [-5.82, 0.03, 30.39], [-3.6, 0.0, 30.43], [-3.32, 3.97, 30.73], [-5.98, 3.98, 30.93], [-2.87, 0.15, 32.6], [-0.31, 7.66, 33.05], [-13.41, 3.95, 32.75], [-2.04, 4.1, 32.98], [-2.03, 1.94, 34.57], [-2.84, 6.22, 34.49], [-5.05, 1.61, 35.28], [-5.52, 5.13, 34.1], [-9.81, 1.78, 7.66], [-9.8, 6.2, 7.65], [-7.55, 2.12, 8.8], [-7.55, 5.84, 8.79], [-12.72, 7.96, 8.64], [-10.5, 0.0, 8.8], [-9.96, 3.99, 9.16], [-12.84, 3.98, 9.69], [-9.58, 0.0, 10.86], [-6.84, 7.97, 11.13], [-7.02, 3.99, 11.67], [-9.25, 3.98, 11.69], [-10.62, 1.81, 12.42], [-10.62, 6.17, 12.42], [-13.17, 2.17, 12.75], [-13.17, 5.8, 12.75], [-9.76, 1.82, 14.96], [-9.76, 6.16, 14.96], [-7.22, 2.18, 15.29], [-7.22, 5.79, 15.29], [-12.66, 0.0, 16.04], [-10.44, 0.0, 16.08], [-10.23, 3.99, 16.4], [-12.91, 3.99, 16.78], [-9.51, 0.0, 18.1], [-6.82, 0.0, 18.47], [-7.03, 3.99, 18.8], [-9.25, 3.99, 18.84], [-10.62, 1.81, 19.59], [-10.62, 6.17, 19.59], [-13.17, 2.17, 19.92], [-13.17, 5.8, 19.92], [-9.76, 1.82, 22.12], [-9.76, 6.16, 22.12], [-7.22, 2.18, 22.45], [-7.22, 5.79, 22.45], [-12.66, 0.0, 23.2], [-10.44, 0.0, 23.24], [-10.23, 3.99, 23.57], [-12.91, 3.99, 23.94], [-9.51, 0.0, 25.26], [-6.82, 0.0, 25.64], [-7.03, 3.99, 25.96], [-9.25, 3.99, 26.01], [-10.62, 1.81, 26.75], [-10.62, 6.17, 26.75], [-13.17, 2.17, 27.08], [-13.17, 5.8, 27.08], [-9.76, 1.82, 29.29], [-9.76, 6.16, 29.29], [-7.22, 2.18, 29.62], [-7.22, 5.79, 29.62], [-12.63, 7.96, 30.59], [-10.41, 7.97, 30.47], [-9.84, 3.98, 30.81], [-12.61, 3.98, 30.74], [-9.21, 0.27, 32.49], [-6.69, 7.06, 32.64], [-6.68, 3.41, 32.98], [-8.87, 4.16, 33.26], [-10.05, 1.99, 34.45], [-8.84, 6.63, 34.52], [-12.75, 2.1, 33.85], [-12.54, 5.58, 33.97], [-12.82, 1.16, 59.55], [-12.82, 6.47, 58.9], [-1.45, 7.8, 57.91], [-12.82, 6.46, 56.12], [-1.45, 7.79, 55.19], [-12.82, 1.15, 54.3], [-1.45, 7.79, 52.47], [-12.82, 1.15, 51.57], [-12.82, 6.47, 50.67], [-12.82, 1.15, 48.84], [-12.82, 6.46, 47.94], [-1.45, 7.79, 47.03], [-12.82, 6.46, 45.2], [-1.45, 7.79, 44.3], [-12.82, 1.15, 43.4], [-1.45, 7.79, 41.57], [-12.82, 1.19, 40.71], [-12.82, 6.51, 39.84], [-12.85, 1.21, 37.99], [-12.81, 6.53, 37.22], [-1.31, 7.79, 36.24], [-3.73, 1.16, 59.55], [-3.73, 6.47, 58.9], [-6.0, 7.8, 57.91], [-3.73, 6.46, 56.12], [-6.0, 7.79, 55.19], [-3.73, 1.15, 54.3], [-6.0, 7.79, 52.47], [-3.73, 1.15, 51.57], [-3.73, 6.47, 50.67], [-3.73, 1.15, 48.84], [-3.73, 6.46, 47.94], [-6.0, 7.79, 47.03], [-3.73, 6.46, 45.2], [-6.0, 7.79, 44.3], [-3.73, 1.15, 43.4], [-6.0, 7.79, 41.57], [-3.74, 1.12, 40.65], [-3.67, 6.47, 39.75], [-3.83, 1.15, 37.73], [-3.64, 6.44, 37.02], [-6.03, 7.23, 35.69], [-1.46, 5.14, 59.55], [-1.46, 2.49, 58.9], [-3.73, 3.81, 57.91], [-1.45, 2.48, 56.12], [-3.73, 3.81, 55.19], [-1.45, 5.14, 54.3], [-3.73, 3.81, 52.47], [-1.45, 5.14, 51.57], [-1.45, 2.48, 50.67], [-1.45, 5.13, 48.84], [-1.45, 2.48, 47.94], [-3.73, 3.81, 47.03], [-1.45, 2.48, 45.2], [-3.73, 3.81, 44.3], [-1.45, 5.14, 43.4], [-3.73, 3.81, 41.57], [-1.46, 5.12, 40.69], [-1.52, 2.46, 39.76], [-1.41, 5.11, 37.93], [-1.49, 2.51, 37.07], [-3.79, 3.89, 36.01], [-8.27, 1.16, 59.55], [-8.27, 6.47, 58.9], [-10.54, 7.8, 57.91], [-8.27, 6.46, 56.12], [-10.54, 7.79, 55.19], [-8.27, 1.15, 54.3], [-10.54, 7.79, 52.47], [-8.27, 1.15, 51.57], [-8.27, 6.47, 50.67], [-8.27, 1.15, 48.84], [-8.27, 6.46, 47.94], [-10.54, 7.79, 47.03], [-8.27, 6.46, 45.2], [-10.54, 7.79, 44.3], [-8.27, 1.15, 43.4], [-10.54, 7.79, 41.57], [-8.27, 1.14, 40.67], [-8.3, 6.48, 39.77], [-8.3, 1.17, 37.88], [-8.33, 6.51, 37.04], [-10.68, 7.83, 36.28], [-6.0, 5.14, 59.55], [-6.0, 2.49, 58.9], [-8.27, 3.81, 57.91], [-6.0, 2.48, 56.12], [-8.27, 3.81, 55.19], [-6.0, 5.14, 54.3], [-8.27, 3.81, 52.47], [-6.0, 5.14, 51.57], [-6.0, 2.48, 50.67], [-6.0, 5.13, 48.84], [-6.0, 2.48, 47.94], [-8.27, 3.81, 47.03], [-6.0, 2.48, 45.2], [-8.27, 3.81, 44.3], [-6.0, 5.14, 43.4], [-8.27, 3.81, 41.57], [-6.0, 5.13, 40.63], [-5.97, 2.43, 39.78], [-5.96, 5.2, 37.91], [-6.24, 2.68, 37.13], [-8.38, 3.93, 35.97], [-10.55, 5.14, 59.55], [-10.55, 2.49, 58.9], [-12.82, 3.81, 57.91], [-10.54, 2.48, 56.12], [-12.82, 3.81, 55.19], [-10.54, 5.14, 54.3], [-12.82, 3.81, 52.47], [-10.54, 5.14, 51.57], [-10.54, 2.48, 50.67], [-10.54, 5.13, 48.84], [-10.54, 2.48, 47.94], [-12.82, 3.81, 47.03], [-10.54, 2.48, 45.2], [-12.82, 3.81, 44.3], [-10.54, 5.14, 43.4], [-12.82, 3.81, 41.57], [-10.53, 5.12, 40.68], [-10.52, 2.47, 39.77], [-10.61, 5.13, 37.95], [-10.57, 2.52, 37.03], [-12.85, 3.83, 36.0]], "relaxed_positions_A": [[-2.99, 1.78, 7.66], [-2.99, 6.2, 7.65], [-0.74, 2.12, 8.8], [-0.74, 5.84, 8.79], [-5.91, 7.96, 8.64], [-3.68, 0.0, 8.8], [-3.15, 3.99, 9.16], [-6.02, 3.98, 9.69], [-2.76, 0.0, 10.86], [-0.02, 7.97, 11.13], [-0.2, 3.99, 11.67], [-2.43, 3.98, 11.69], [-3.81, 1.81, 12.42], [-3.81, 6.17, 12.42], [-6.35, 2.17, 12.75], [-6.35, 5.8, 12.75], [-2.94, 1.82, 14.96], [-2.94, 6.16, 14.96], [-0.4, 2.18, 15.29], [-0.4, 5.79, 15.29], [-5.84, 0.0, 16.04], [-3.62, 0.0, 16.08], [-3.41, 3.99, 16.4], [-6.1, 3.99, 16.78], [-2.69, 0.0, 18.1], [-0.0, 0.0, 18.47], [-0.21, 3.99, 18.8], [-2.43, 3.99, 18.84], [-3.81, 1.81, 19.59], [-3.81, 6.17, 19.59], [-6.35, 2.17, 19.92], [-6.35, 5.8, 19.92], [-2.94, 1.82, 22.12], [-2.94, 6.16, 22.12], [-0.4, 2.18, 22.45], [-0.4, 5.79, 22.45], [-5.84, 0.0, 23.2], [-3.62, 0.0, 23.24], [-3.41, 3.99, 23.57], [-6.1, 3.99, 23.94], [-2.69, 0.0, 25.26], [-0.0, 0.0, 25.64], [-0.21, 3.99, 25.96], [-2.43, 3.99, 26.01], [-3.81, 1.81, 26.75], [-3.81, 6.17, 26.75], [-6.35, 2.17, 27.08], [-6.35, 5.8, 27.08], [-2.94, 1.82, 29.29], [-2.94, 6.16, 29.29], [-0.4, 2.18, 29.62], [-0.4, 5.79, 29.62], [-5.82, 0.04, 30.43], [-3.59, 0.0, 30.44], [-3.39, 3.97, 30.71], [-6.01, 3.98, 30.93], [-2.91, 0.13, 32.59], [-0.32, 7.73, 33.02], [-13.46, 3.97, 32.76], [-2.08, 4.09, 32.95], [-2.06, 1.95, 34.59], [-2.88, 6.2, 34.51], [-5.09, 1.59, 35.19], [-5.52, 5.09, 34.13], [-9.81, 1.78, 7.66], [-9.8, 6.2, 7.65], [-7.55, 2.12, 8.8], [-7.55, 5.84, 8.79], [-12.72, 7.96, 8.64], [-10.5, 0.0, 8.8], [-9.96, 3.99, 9.16], [-12.84, 3.98, 9.69], [-9.58, 0.0, 10.86], [-6.84, 7.97, 11.13], [-7.02, 3.99, 11.67], [-9.25, 3.98, 11.69], [-10.62, 1.81, 12.42], [-10.62, 6.17, 12.42], [-13.17, 2.17, 12.75], [-13.17, 5.8, 12.75], [-9.76, 1.82, 14.96], [-9.76, 6.16, 14.96], [-7.22, 2.18, 15.29], [-7.22, 5.79, 15.29], [-12.66, 0.0, 16.04], [-10.44, 0.0, 16.08], [-10.23, 3.99, 16.4], [-12.91, 3.99, 16.78], [-9.51, 0.0, 18.1], [-6.82, 0.0, 18.47], [-7.03, 3.99, 18.8], [-9.25, 3.99, 18.84], [-10.62, 1.81, 19.59], [-10.62, 6.17, 19.59], [-13.17, 2.17, 19.92], [-13.17, 5.8, 19.92], [-9.76, 1.82, 22.12], [-9.76, 6.16, 22.12], [-7.22, 2.18, 22.45], [-7.22, 5.79, 22.45], [-12.66, 0.0, 23.2], [-10.44, 0.0, 23.24], [-10.23, 3.99, 23.57], [-12.91, 3.99, 23.94], [-9.51, 0.0, 25.26], [-6.82, 0.0, 25.64], [-7.03, 3.99, 25.96], [-9.25, 3.99, 26.01], [-10.62, 1.81, 26.75], [-10.62, 6.17, 26.75], [-13.17, 2.17, 27.08], [-13.17, 5.8, 27.08], [-9.76, 1.82, 29.29], [-9.76, 6.16, 29.29], [-7.22, 2.18, 29.62], [-7.22, 5.79, 29.62], [-12.61, 7.96, 30.59], [-10.39, 7.98, 30.48], [-9.89, 3.97, 30.82], [-12.62, 3.99, 30.74], [-9.19, 0.29, 32.44], [-6.72, 6.93, 32.61], [-6.7, 3.4, 33.0], [-8.89, 4.15, 33.26], [-10.08, 1.97, 34.47], [-8.93, 6.61, 34.48], [-12.75, 2.12, 33.81], [-12.69, 5.61, 34.09], [-12.81, 1.14, 59.58], [-12.81, 6.45, 58.93], [-1.44, 7.78, 57.94], [-12.81, 6.44, 56.15], [-1.44, 7.77, 55.22], [-12.81, 1.13, 54.34], [-1.44, 7.77, 52.51], [-12.81, 1.13, 51.61], [-12.81, 6.44, 50.7], [-12.81, 1.13, 48.87], [-12.81, 6.44, 47.97], [-1.44, 7.77, 47.07], [-12.81, 6.44, 45.24], [-1.44, 7.77, 44.34], [-12.81, 1.13, 43.44], [-1.44, 7.77, 41.61], [-12.81, 1.17, 40.73], [-12.8, 6.49, 39.86], [-12.85, 1.2, 38.02], [-12.81, 6.52, 37.2], [-1.33, 7.79, 36.3], [-3.72, 1.14, 59.58], [-3.72, 6.45, 58.93], [-5.99, 7.78, 57.94], [-3.72, 6.44, 56.15], [-5.99, 7.77, 55.22], [-3.72, 1.13, 54.34], [-5.99, 7.77, 52.51], [-3.72, 1.13, 51.61], [-3.72, 6.44, 50.7], [-3.72, 1.13, 48.87], [-3.72, 6.44, 47.97], [-5.99, 7.77, 47.07], [-3.72, 6.44, 45.24], [-5.99, 7.77, 44.34], [-3.72, 1.13, 43.44], [-5.99, 7.77, 41.61], [-3.73, 1.1, 40.68], [-3.66, 6.45, 39.78], [-3.86, 1.13, 37.77], [-3.63, 6.44, 37.02], [-6.01, 7.24, 35.73], [-1.45, 5.12, 59.58], [-1.45, 2.47, 58.93], [-3.72, 3.79, 57.94], [-1.44, 2.46, 56.15], [-3.72, 3.79, 55.22], [-1.44, 5.12, 54.34], [-3.72, 3.78, 52.51], [-1.44, 5.11, 51.61], [-1.44, 2.46, 50.7], [-1.44, 5.11, 48.87], [-1.44, 2.46, 47.97], [-3.72, 3.79, 47.07], [-1.44, 2.46, 45.24], [-3.72, 3.79, 44.34], [-1.44, 5.12, 43.44], [-3.72, 3.78, 41.61], [-1.44, 5.1, 40.71], [-1.52, 2.42, 39.79], [-1.41, 5.09, 37.95], [-1.51, 2.48, 37.08], [-3.82, 3.84, 36.08], [-8.26, 1.14, 59.58], [-8.26, 6.45, 58.93], [-10.53, 7.78, 57.94], [-8.26, 6.44, 56.15], [-10.53, 7.77, 55.22], [-8.26, 1.13, 54.34], [-10.53, 7.77, 52.51], [-8.26, 1.13, 51.61], [-8.26, 6.44, 50.7], [-8.26, 1.13, 48.87], [-8.26, 6.44, 47.97], [-10.53, 7.77, 47.07], [-8.26, 6.44, 45.24], [-10.53, 7.77, 44.34], [-8.26, 1.13, 43.44], [-10.53, 7.77, 41.61], [-8.26, 1.12, 40.7], [-8.29, 6.46, 39.79], [-8.31, 1.15, 37.91], [-8.33, 6.52, 37.0], [-10.69, 7.83, 36.3], [-5.99, 5.12, 59.58], [-5.99, 2.47, 58.93], [-8.26, 3.79, 57.94], [-5.99, 2.46, 56.15], [-8.26, 3.79, 55.22], [-5.99, 5.12, 54.34], [-8.26, 3.78, 52.51], [-5.99, 5.11, 51.61], [-5.99, 2.46, 50.7], [-5.99, 5.11, 48.87], [-5.99, 2.46, 47.97], [-8.26, 3.79, 47.07], [-5.99, 2.46, 45.24], [-8.26, 3.79, 44.34], [-5.99, 5.12, 43.44], [-8.26, 3.78, 41.61], [-5.99, 5.12, 40.64], [-5.96, 2.4, 39.82], [-5.97, 5.19, 37.91], [-6.22, 2.64, 37.14], [-8.38, 3.91, 36.03], [-10.54, 5.12, 59.58], [-10.54, 2.47, 58.93], [-12.81, 3.79, 57.94], [-10.53, 2.46, 56.15], [-12.81, 3.79, 55.22], [-10.53, 5.12, 54.34], [-12.81, 3.78, 52.51], [-10.53, 5.11, 51.61], [-10.53, 2.46, 50.7], [-10.53, 5.11, 48.87], [-10.53, 2.46, 47.97], [-12.81, 3.79, 47.07], [-10.53, 2.46, 45.24], [-12.81, 3.79, 44.34], [-10.53, 5.12, 43.44], [-12.81, 3.78, 41.61], [-10.52, 5.1, 40.69], [-10.51, 2.45, 39.8], [-10.62, 5.13, 37.94], [-10.58, 2.51, 37.03], [-12.88, 3.77, 36.02]], "largest_force_eV_per_A": 0.023}, "notes_on_the_results": {"warnings": ["The joined cell has rearranged, moving an atom of Ag in Ag₃PSe₄ by 1.9 Å, and another search could end elsewhere.", "The crystals have begun to react or mix, and the values include that. These atoms have lost at least half of their shortest bonds to their own crystal, and are bonded to the other: 1 Se of Ag₃PSe₄ (from P to Ge)."]}, "run_times": ["structure search with the learned potential PET-MAD and D3 (254 atoms): 367 s on 16 vCPUs (AMD EPYC).", "r²SCAN+rVV10 potentials and edges of a bulk crystal in our DFT code, 2 runs (3 to 16 atoms): 4 to 12 s each on 16 vCPUs (AMD EPYC).", "HSE06 band edges of a bulk crystal in our DFT code, 2 runs (3 to 16 atoms): 9 to 16 s each on 16 vCPUs (AMD EPYC).", "r²SCAN+rVV10 relaxation of a slab in our DFT code, 3 runs (126 to 254 atoms): 79 to 1,572 s each on 16 vCPUs (AMD EPYC, Intel Xeon).", "r²SCAN+rVV10 single point of a slab in our DFT code (254 atoms): 256 s on 60 vCPUs (Intel Xeon).", "r²SCAN+rVV10 single point of a slab in our DFT code, 2 runs (126 to 128 atoms): 144 to 194 s each on 16 vCPUs (AMD EPYC, Intel Xeon)."]}